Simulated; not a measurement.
{"series": "Thermal ALD on NiSi₂(111) from Ni(iPr-amd)2", "what_changes": "the co-reactant", "about": "These values are gathered from the members' own records, and the series may have further members that aren't given here. A pair of members is compared in the methods that have both. The methods disagree on it if two put it in opposite orders, each by more than any stated margin, and it's otherwise too close to tell if one is within that margin. Signs are counted likewise. A percentage is null where the mean size is within the margin. Agreement between methods doesn't show that they're right.", "quantities": [{"quantity": "the width of the film's window of self-limited growth up to 400 °C, in K (25 for each temperature in it)", "methods_and_checks": ["Our own mean-field simulations of thermal ALD on one face of the film, every 25 °C from 50 to 650 °C, with rate constants from plane-wave DFT: rev-vdW-DF2's structures and vibrations, and each functional's single points. Doses are 10 Pa of the precursor for 2 s and 100 Pa of each co-reactant for 10 s. optB88-vdW is close kin to rev-vdW-DF2, and RPBE has no dispersion, which can give a molecule a false barrier to landing. The model has only the film's own surface and buries free carbon only where a quantity says so, so it can miss the decomposition that ends a real window. It assumes that by-products never return, so that an uphill cycle can run, that a dose of Si or B limits itself, and that just one layer of a compound film can react in a cycle, and mixes freely. It also assumes that H and a co-reactant's own species don't crowd the precursor's, though in DFT's layers they do. Many windows rest on that, so a note gives rev-vdW-DF2's value with shared crowding where it differs. Each cycle has its own list of steps, whose choice can change a carbon-bearing precursor's growth hundreds of times, and decide whether there is any. A full layer can jam, since a step's products need their whole size in it, which can give a false lack of growth. Growth can be very sensitive to those sizes: making one residue 7% smaller cut one cycle's a hundredfold, and giving fragments that differ only in H their own sizes, in place of one, moved some onsets by over 200 K, in several functionals alike. Growth counts as the film's where it's near its composition, the precursor doesn't go on depositing with its residues, and no one foreign solid stays favoured, with over one atom a nm² of its foreign elements on the face, through all the doses (in unlimited growth, the precursor's) of the last cycle, or of most of the last ones where they swing. One usually is after some dose, so a real film may be impure. Growth doesn't count as self-limited where a longer dose of the precursor, or of a co-reactant with Al or Zn, was found to raise the deposit steeply, to several layers. All four functionals put every checked deposition from a halide, a carbonyl or RuO4 too far uphill, by about half of its enthalpy's mean size, so a lack of growth, or etching, may be false even where they agree. This model missed our pass mark against published processes (70% of each outcome right, and temperatures within 50 K, better than guessing their median and 75% in order). So did an earlier version, whose cases guided its changes. It ran at its own doses, on flat faces, and is fitted to no case, but wasn't built blind to any. Growth counted, self-limited or not, at any temperature that the paper tried, unless one foreign solid stayed favoured. The figures are rev-vdW-DF2's. Its new cases are too few for a pass. Of 6 processes that grew the metal, it grew it in 3, but all of those are just old cases with one more dose. In 6 that grew an oxide or a nitride, it grew no metal, but nothing else either. For 7 precursors, its temperatures of decomposition were a mean 219 K from the published ones (42% of the absolute temperature; +162 K with its sign), or 120 K (23%; +40 K) if their carbon can become graphite, against 85 K for guessing their median. Many of the published ones are only upper bounds, and one is disputed. On the old cases, which are no test of the changes, it grew the metal in 19 of the 24 that did (RPBE in 4, and rev-vdW-DF2 in 2 if every adsorbate crowds every other), and wrongly in 3 of the 11 that didn't. It was off by 78 K (16%; +58 K) in 18 lowest reported temperatures of growth, against 47 K for guessing, and by 267 K (50%; +255 K) in 8 of decomposition, or 126 K (24%; +37 K) with graphite, against 86 K. Temperatures outside 50 to 650 °C count as those ends, and without graphite 9 of the 15 precursors didn't decompose below 650 °C. Most of the processes that grew the metal burn the ligands of Ru, Rh or Ir, and none confirms the model's growth from a chloride, or of a silicide or an aluminide. The model also missed our pass mark on published processes for Co, Cu, Ni, Pt, W and four nitrides, with no silicide or aluminide among them. They were listed beforehand, but the model was then changed after runs on closely related cycles, and a few weren't calculated. In rev-vdW-DF2 it grew the metal in 13 of 15 that did (7 if every adsorbate crowds every other, and 4 in RPBE), though two of those were only a Cu precursor's own decomposition. The count stayed at 13 until more of nitrogen's steps were added, which made it 14, but that came after these results had been seen, so the gain is no test. It grew the metal in just 2 of 12 more that had been set aside as poorer tests. It grew a conducting nitride in 2 of 10 that did, and only from 450 °C. Of 28 that gave an oxide, another nitride or nothing, it wrongly grew the conductor in 11 (4 with that crowding), and nothing in 14. With O₂ or O₃ as the only co-reactant, all 12 processes of Co, Cu, Ni and W really gave oxides, but it gave the metal in 7. It was off by a mean 122 K (23% of the absolute temperature; +89 K with its sign) in 11 lowest reported temperatures of growth, most of all on the nitrides, against 79 K for guessing their median. In 11 temperatures of decomposition, many only bounds and none on Cu or Ni, it was off by 264 K (51%; +264 K), or 135 K (26%; +84 K) with graphite, against 66 K. Those figures count as 650 °C the 2 that didn't grow below that, and the 7 that didn't decompose (1 with graphite)."], "members": [{"member": "Si2Cl6 and then H2", "note": "Any metal from the precursor by itself grows at this compound face's rates, though it would soon cover the face, so such growth may be false. As the precursor lands, a ligand already lets go of much of its hold on the metal, so its binding includes that, and its first barriers aren't those of the whole molecule. Whether a search finds such a form is partly chance, and can make similar precursors' binding differ by over 2 eV. The precursor's carbon has no sink in the model's main runs, so any that stays shuts the face, and limits the growth by assumption. A lack of deposition by the precursor alone, or a window's upper end, is therefore no sign that it's stable. In the other limit, if its carbon can also become graphite with no barrier, which may be too easy, the precursor alone first goes on depositing at 375 °C in rev-vdW-DF2. Only bare C atoms and chains become graphite, so any other fragments can jam the face, and delay that by over 100 K. At 350 °C in r²SCAN+rVV10, where no growth is given, Ni starts to deposit within 200 more cycles, though perhaps not as the pure film. A functional was run so long at one temperature at most, so growth may start late at others too.", "rev-vdW-DF2": 0.0, "r²SCAN+rVV10": 0.0, "optB88-vdW": 0.0, "RPBE": 0.0}, {"member": "Si2H6", "note": "Any metal from the precursor by itself grows at this compound face's rates, though it would soon cover the face, so such growth may be false. As the precursor lands, a ligand already lets go of much of its hold on the metal, so its binding includes that, and its first barriers aren't those of the whole molecule. Whether a search finds such a form is partly chance, and can make similar precursors' binding differ by over 2 eV. The precursor's carbon has no sink in the model's main runs, so any that stays shuts the face, and limits the growth by assumption. A lack of deposition by the precursor alone, or a window's upper end, is therefore no sign that it's stable. In the other limit, if its carbon can also become graphite with no barrier, which may be too easy, the precursor alone first goes on depositing at 375 °C in rev-vdW-DF2. Only bare C atoms and chains become graphite, so any other fragments can jam the face, and delay that by over 100 K.", "rev-vdW-DF2": 0.0, "r²SCAN+rVV10": 0.0, "optB88-vdW": 0.0, "RPBE": 0.0}, {"member": "Si3H8", "note": "Any metal from the precursor by itself grows at this compound face's rates, though it would soon cover the face, so such growth may be false. As the precursor lands, a ligand already lets go of much of its hold on the metal, so its binding includes that, and its first barriers aren't those of the whole molecule. Whether a search finds such a form is partly chance, and can make similar precursors' binding differ by over 2 eV. The precursor's carbon has no sink in the model's main runs, so any that stays shuts the face, and limits the growth by assumption. A lack of deposition by the precursor alone, or a window's upper end, is therefore no sign that it's stable. In the other limit, if its carbon can also become graphite with no barrier, which may be too easy, the precursor alone first goes on depositing at 375 °C in rev-vdW-DF2. Only bare C atoms and chains become graphite, so any other fragments can jam the face, and delay that by over 100 K.", "rev-vdW-DF2": 0.0, "r²SCAN+rVV10": 0.0, "optB88-vdW": 0.0, "RPBE": 0.0}, {"member": "SiCl4 and then H2", "note": "Any metal from the precursor by itself grows at this compound face's rates, though it would soon cover the face, so such growth may be false. As the precursor lands, a ligand already lets go of much of its hold on the metal, so its binding includes that, and its first barriers aren't those of the whole molecule. Whether a search finds such a form is partly chance, and can make similar precursors' binding differ by over 2 eV. The precursor's carbon has no sink in the model's main runs, so any that stays shuts the face, and limits the growth by assumption. A lack of deposition by the precursor alone, or a window's upper end, is therefore no sign that it's stable. In the other limit, if its carbon can also become graphite with no barrier, which may be too easy, the precursor alone first goes on depositing at 375 °C in rev-vdW-DF2. Only bare C atoms and chains become graphite, so any other fragments can jam the face, and delay that by over 100 K. At 350 °C in r²SCAN+rVV10, where no growth is given, Ni starts to deposit within 200 more cycles, though perhaps not as the pure film. A functional was run so long at one temperature at most, so growth may start late at others too.", "rev-vdW-DF2": 0.0, "r²SCAN+rVV10": 0.0, "optB88-vdW": 0.0, "RPBE": 0.0}, {"member": "SiH2Cl2", "note": "With shared crowding, 25 K. Any metal from the precursor by itself grows at this compound face's rates, though it would soon cover the face, so such growth may be false. As the precursor lands, a ligand already lets go of much of its hold on the metal, so its binding includes that, and its first barriers aren't those of the whole molecule. Whether a search finds such a form is partly chance, and can make similar precursors' binding differ by over 2 eV. The precursor's carbon has no sink in the model's main runs, so any that stays shuts the face, and limits the growth by assumption. A lack of deposition by the precursor alone, or a window's upper end, is therefore no sign that it's stable. In the other limit, if its carbon can also become graphite with no barrier, which may be too easy, the precursor alone first goes on depositing at 375 °C in rev-vdW-DF2. Only bare C atoms and chains become graphite, so any other fragments can jam the face, and delay that by over 100 K. ", "rev-vdW-DF2": 0.0, "r²SCAN+rVV10": 0.0, "optB88-vdW": 0.0, "RPBE": 0.0}, {"member": "SiH2I2", "note": "Any metal from the precursor by itself grows at this compound face's rates, though it would soon cover the face, so such growth may be false. As the precursor lands, a ligand already lets go of much of its hold on the metal, so its binding includes that, and its first barriers aren't those of the whole molecule. Whether a search finds such a form is partly chance, and can make similar precursors' binding differ by over 2 eV. The precursor's carbon has no sink in the model's main runs, so any that stays shuts the face, and limits the growth by assumption. A lack of deposition by the precursor alone, or a window's upper end, is therefore no sign that it's stable. In the other limit, if its carbon can also become graphite with no barrier, which may be too easy, the precursor alone first goes on depositing at 375 °C in rev-vdW-DF2. Only bare C atoms and chains become graphite, so any other fragments can jam the face, and delay that by over 100 K. ", "rev-vdW-DF2": 0.0, "r²SCAN+rVV10": 0.0, "optB88-vdW": 0.0, "RPBE": 0.0}, {"member": "SiH3CH3", "note": "Any metal from the precursor by itself grows at this compound face's rates, though it would soon cover the face, so such growth may be false. As the precursor lands, a ligand already lets go of much of its hold on the metal, so its binding includes that, and its first barriers aren't those of the whole molecule. Whether a search finds such a form is partly chance, and can make similar precursors' binding differ by over 2 eV. The precursor's carbon has no sink in the model's main runs, so any that stays shuts the face, and limits the growth by assumption. A lack of deposition by the precursor alone, or a window's upper end, is therefore no sign that it's stable. In the other limit, if its carbon can also become graphite with no barrier, which may be too easy, the precursor alone first goes on depositing at 375 °C in rev-vdW-DF2. Only bare C atoms and chains become graphite, so any other fragments can jam the face, and delay that by over 100 K. Near or below the simulated amounts of CH3*, DFT's layers rebuild the face or react, so their saturation is unsure, and a real face may go on reacting.", "rev-vdW-DF2": 0.0, "r²SCAN+rVV10": 0.0, "optB88-vdW": 0.0, "RPBE": 0.0}, {"member": "SiH3Cl", "note": "Any metal from the precursor by itself grows at this compound face's rates, though it would soon cover the face, so such growth may be false. As the precursor lands, a ligand already lets go of much of its hold on the metal, so its binding includes that, and its first barriers aren't those of the whole molecule. Whether a search finds such a form is partly chance, and can make similar precursors' binding differ by over 2 eV. The precursor's carbon has no sink in the model's main runs, so any that stays shuts the face, and limits the growth by assumption. A lack of deposition by the precursor alone, or a window's upper end, is therefore no sign that it's stable. In the other limit, if its carbon can also become graphite with no barrier, which may be too easy, the precursor alone first goes on depositing at 375 °C in rev-vdW-DF2. Only bare C atoms and chains become graphite, so any other fragments can jam the face, and delay that by over 100 K. ", "rev-vdW-DF2": 0.0, "r²SCAN+rVV10": 0.0, "optB88-vdW": 0.0, "RPBE": 0.0}, {"member": "SiH3N(CH3)2", "note": "Any metal from the precursor by itself grows at this compound face's rates, though it would soon cover the face, so such growth may be false. As the precursor lands, a ligand already lets go of much of its hold on the metal, so its binding includes that, and its first barriers aren't those of the whole molecule. Whether a search finds such a form is partly chance, and can make similar precursors' binding differ by over 2 eV. The precursor's carbon has no sink in the model's main runs, so any that stays shuts the face, and limits the growth by assumption. A lack of deposition by the precursor alone, or a window's upper end, is therefore no sign that it's stable. In the other limit, if its carbon can also become graphite with no barrier, which may be too easy, the precursor alone first goes on depositing at 375 °C in rev-vdW-DF2. Only bare C atoms and chains become graphite, so any other fragments can jam the face, and delay that by over 100 K.", "rev-vdW-DF2": 0.0, "r²SCAN+rVV10": 0.0, "optB88-vdW": 0.0, "RPBE": 0.0}, {"member": "SiH4", "note": "Any metal from the precursor by itself grows at this compound face's rates, though it would soon cover the face, so such growth may be false. As the precursor lands, a ligand already lets go of much of its hold on the metal, so its binding includes that, and its first barriers aren't those of the whole molecule. Whether a search finds such a form is partly chance, and can make similar precursors' binding differ by over 2 eV. The precursor's carbon has no sink in the model's main runs, so any that stays shuts the face, and limits the growth by assumption. A lack of deposition by the precursor alone, or a window's upper end, is therefore no sign that it's stable. In the other limit, if its carbon can also become graphite with no barrier, which may be too easy, the precursor alone first goes on depositing at 375 °C in rev-vdW-DF2. Only bare C atoms and chains become graphite, so any other fragments can jam the face, and delay that by over 100 K.", "rev-vdW-DF2": 0.0, "r²SCAN+rVV10": 0.0, "optB88-vdW": 0.0, "RPBE": 0.0}, {"member": "SiH4 and then H2", "note": "Any metal from the precursor by itself grows at this compound face's rates, though it would soon cover the face, so such growth may be false. As the precursor lands, a ligand already lets go of much of its hold on the metal, so its binding includes that, and its first barriers aren't those of the whole molecule. Whether a search finds such a form is partly chance, and can make similar precursors' binding differ by over 2 eV. The precursor's carbon has no sink in the model's main runs, so any that stays shuts the face, and limits the growth by assumption. A lack of deposition by the precursor alone, or a window's upper end, is therefore no sign that it's stable. In the other limit, if its carbon can also become graphite with no barrier, which may be too easy, the precursor alone first goes on depositing at 375 °C in rev-vdW-DF2. Only bare C atoms and chains become graphite, so any other fragments can jam the face, and delay that by over 100 K.", "rev-vdW-DF2": 0.0, "r²SCAN+rVV10": 0.0, "optB88-vdW": 0.0, "RPBE": 0.0}, {"member": "SiHCl3 and then H2", "note": "Any metal from the precursor by itself grows at this compound face's rates, though it would soon cover the face, so such growth may be false. As the precursor lands, a ligand already lets go of much of its hold on the metal, so its binding includes that, and its first barriers aren't those of the whole molecule. Whether a search finds such a form is partly chance, and can make similar precursors' binding differ by over 2 eV. The precursor's carbon has no sink in the model's main runs, so any that stays shuts the face, and limits the growth by assumption. A lack of deposition by the precursor alone, or a window's upper end, is therefore no sign that it's stable. In the other limit, if its carbon can also become graphite with no barrier, which may be too easy, the precursor alone first goes on depositing at 375 °C in rev-vdW-DF2. Only bare C atoms and chains become graphite, so any other fragments can jam the face, and delay that by over 100 K. Near or below the simulated amounts of Cl*, DFT's layers rebuild the face or react, so their saturation is unsure, and a real face may go on reacting.", "rev-vdW-DF2": 0.0, "r²SCAN+rVV10": 0.0, "optB88-vdW": 0.0, "RPBE": 0.0}], "agreement": {"all methods but RPBE": {"on_each_member's_sign": {"agree": 0, "disagree": 0, "too_close_to_tell": 12}, "on_each_pair's_order": {"agree": 0, "disagree": 0, "too_close_to_tell": 66}}, "all methods": {"on_each_member's_sign": {"agree": 0, "disagree": 0, "too_close_to_tell": 12}, "on_each_pair's_order": {"agree": 0, "disagree": 0, "too_close_to_tell": 66}}, "r²SCAN+rVV10 against rev-vdW-DF2": {"on_each_member's_sign": {"agree": 0, "disagree": 0, "too_close_to_tell": 12}, "on_each_pair's_order": {"agree": 0, "disagree": 0, "too_close_to_tell": 66}, "mean_difference": 0.0, "mean_absolute_difference_as_percent_of_the_mean_size": null, "mean_absolute_difference_in_changes_between_members_as_percent_of_their_mean_size": null}, "optB88-vdW against rev-vdW-DF2": {"on_each_member's_sign": {"agree": 0, "disagree": 0, "too_close_to_tell": 12}, "on_each_pair's_order": {"agree": 0, "disagree": 0, "too_close_to_tell": 66}, "mean_difference": 0.0, "mean_absolute_difference_as_percent_of_the_mean_size": null, "mean_absolute_difference_in_changes_between_members_as_percent_of_their_mean_size": null}, "RPBE against rev-vdW-DF2": {"on_each_member's_sign": {"agree": 0, "disagree": 0, "too_close_to_tell": 12}, "on_each_pair's_order": {"agree": 0, "disagree": 0, "too_close_to_tell": 66}, "mean_difference": 0.0, "mean_absolute_difference_as_percent_of_the_mean_size": null, "mean_absolute_difference_in_changes_between_members_as_percent_of_their_mean_size": null}}}]}